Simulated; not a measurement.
{"property": "local vibrational modes of a defect", "host": "4H-SiC", "formula": "SiC", "defect": "S on a site of C paired with vanadium (V, which isn't a vacancy) on a site of Si", "symbol": "S_C–V_Si", "charge": "+2", "space_group_of_the_host": "P6_3mc", "series": ["Local modes of S on a site of C paired with another defect, in 4H-SiC", "Local modes of S_C–V_Si in 4H-SiC, by charge", "Local modes of S_C–V_Si(+2) across hosts"], "method": "Every value is calculated by DFT, and not measured, in the plane-wave PAW program VASP 6.6.1, and is in the meta-GGA r²SCAN unless it's under another method's name. The cell has 96 sites, on the lattice of r²SCAN in our DFT code, with one mean-value k-point, a cutoff of 500 eV and the PAW files C_GW_new, S_GW, Si and V_sv_GW. Its charge has a uniform background, and its forces no correction for that. Each run began with a rough one in PBEsol, from neutral atoms, whose mismatch in charge can set off a BRMIX warning there. The form and spin that it starts from were the lowest at this charge in HSE06, in a search of many sites, shapes and spins in our DFT code, on an earlier build, in which this charge is stable for some Fermi levels. That leaves out states whose carrier spreads into the host's bands. Such a search misses a lower form in about 4% of cases. r²SCAN relaxed that start, and moved the light atom (S#1) by ±0.02 Å along three axes. The other force constants began as the perfect supercell's in r²SCAN, with guessed springs for new bonds. Those that a local mode needs were then calculated, by further moves along it, until at least 95% of it lay along calculated moves. That analysis is by our own code. To compare methods, the screened hybrid HSE06 and the GGAs PBEsol and RPBE were each set to relax the defect in that cell, and to move one light atom there along its stiffest axis. All keep that one lattice. Each method's own would change its values. There is no dispersion term, spin–orbit coupling, temperature or zero-point expansion of the lattice.", "lab_check": "For modes of heavier atoms, r²SCAN passed a check against 45 measured lines in semiconductors, with none in an oxide. It found no mode for one. Its harmonic values of the rest were 2.0% off on average and 9% at worst, and its changes between defects in one host were 8% off, with the right sign in 269 of the 270 that were over 3%. HSE06 was about 2% off, and PBEsol and RPBE 3 to 4% too low. Over both H and heavier atoms, 45 isotope shifts were 4.6% off. Most of the measured lines were read in abstracts, reviews and tables, and no mode in a gap of the host's bands was among them.", "known_error": "In 95 defects in oxides, nitrides and other crystals with wide gaps, a cell of about twice this size changed local modes by 0.5% on average and 2.6% at most, but for one that relaxed otherwise. A 2×2×2 k-mesh changed those of about 120 defects by 0.2% on average and 3% at most. Harder PAW files at 950 eV changed 115 defects' modes by 0.5% on average and 7% at most. Moving every atom changed three defects' by at most 0.2%. A mode near a band's edge can count as local in one cell and not in another, and one can be missed if it's weakly localised, above all in a gap, or if it lies mostly on a displaced neighbour. Under 1,000 cm⁻¹ HSE06's values, which come from its forces, are now and then rough. ", "definitions": "A local mode here lies outside the perfect crystal's phonon bands (over 1% above their top, or in a gap and 2.5% clear of them), and has at least 30% of its kinetic energy on the light atoms and their neighbours. The defect's other atoms may have modes of their own, which are given apart, and only where they were calculated and lie over 2% above the bands. The point group is that of the atoms within about 3 Å of the defect, to 0.05 Å. Modes that it makes degenerate are given as one, at their mean, since the cell's shape and its k-points can split them, and can lower the point group too. Wavenumbers are harmonic unless they're called anharmonic, and are for each element's commonest isotope. Whether a mode shows in infrared absorption or Raman scattering isn't calculated. A light atom's force constants and own wavenumbers are with every other atom held, along its three principal axes, and aren't lines of a spectrum. Its quartiles are those of the wavenumbers among which its kinetic energy along that axis is shared once all atoms move. Inside the host's bands these are rough, since they rest mostly on the perfect crystal's force constants, and are no sharp lines. A small v is a vacancy.", "structure_in_r²SCAN": {"shape": "One S lies on a 4-fold site of C, with 3 Si at 2.19 to 2.20 Å and 1 V at 2.37 Å. One V lies 0.68 Å from a 4-fold site of Si, with 4 C at 1.89 to 2.34 Å, 1 S at 2.37 Å and 1 Si at 2.61 Å. Those two atoms are 2.37 Å apart.", "point_group": "Cs, but within 0.15 Å of C3v", "atoms_Å": {"S#1": "0.000 0.000 0.000", "Si#2": "1.735 -0.992 0.887", "Si#3": "-1.737 -0.991 0.886", "Si#4": "-0.002 2.008 0.886", "V#5": "0.004 -0.049 -2.368"}, "largest_force_left_eV/Å": 0.008}, "electrons_in_r²SCAN": {"net_spin_μB": 1, "moments_in_the_atoms'_spheres_μB": {"V#5": 0.83}, "least_gap_within_one_spin_at_the_k_point_eV": 0.84, "energies_of_other_net_spins_above_it_unrelaxed_eV": {"3 μB": 1.72}}, "top_of_the_host's_phonon_bands_in_r²SCAN": "956 cm⁻¹, from the force constants of a perfect cell of 160 sites. Those lack the long-range field of the longest longitudinal optical waves, which may lie higher, or in a gap. Without that field a gap among the optical bands can also close, and a mode in it then isn't listed.", "local_modes": "In r²SCAN none was found about S#1, whose motion is shared among the host's own modes, or only weakly localised.", "light_atoms_in_r²SCAN": [{"atom": "S#1", "neighbours_Å": {"Si#2": 2.186, "Si#3": 2.188, "Si#4": 2.195, "V#5": 2.368}, "principal_axes": [{"axis": "-1.00 0.03 -0.04", "force_constant_eV/Å²": 18.9, "own_wavenumber_cm⁻¹": 400, "quartiles_cm⁻¹": [270, 360, 510]}, {"axis": "-0.04 -0.99 0.13", "force_constant_eV/Å²": 18.6, "own_wavenumber_cm⁻¹": 398, "quartiles_cm⁻¹": [280, 360, 500]}, {"axis": "-0.04 0.13 0.99", "force_constant_eV/Å²": 16.6, "own_wavenumber_cm⁻¹": 375, "quartiles_cm⁻¹": [300, 360, 440]}]}], "own_wavenumber_of_S#1_along_its_stiffest_axis": {"by_method_cm⁻¹": {"r²SCAN": 400, "HSE06": 402, "PBEsol": 386, "RPBE": 393, "r²SCAN on a shifted 2×2×2 k-mesh": 402}, "methods'_range_as_%_of_their_mean": 4.1}, "bonds_by_method_Å": {"mean from S#1 to Si#2, Si#3 and Si#4": {"r²SCAN": 2.19, "HSE06": 2.191, "PBEsol": 2.199, "RPBE": 2.194, "r²SCAN on a shifted 2×2×2 k-mesh": 2.19}}, "host_crystal": {"primitive_cell_Å": ["3.0779 0.0000 0.0000", "-1.5390 2.6655 0.0000", "0.0000 0.0000 10.0772"], "supercell_matrices": {"96 sites": [[4, 2, 0], [-2, 2, 0], [1, 2, 1]]}}, "run_times": ["r²SCAN relaxation, force constants and local modes, in VASP, in the small cell (96 atoms): 1,498 s on 16 vCPUs (AMD EPYC).", "HSE06 relaxation and displacements, in VASP, in the small cell (96 atoms): 3,074 s on 32 vCPUs (AMD EPYC).", "PBEsol relaxation and displacements, in VASP, in the small cell (96 atoms): 387 s on 16 vCPUs (AMD EPYC).", "RPBE relaxation and displacements, in VASP, in the small cell (96 atoms): 574 s on 16 vCPUs (AMD EPYC).", "r²SCAN relaxation and displacements, in VASP, in the small cell, on a 2×2×2 k-mesh (96 atoms): 1,924 s on 32 vCPUs (Intel Xeon).", "r²SCAN single point at another spin, in VASP, in the small cell (96 atoms): 315 s on 16 vCPUs (AMD EPYC)."]}